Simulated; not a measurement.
{"material": "F-43m CdS(110) on I-42d ZnSiAs₂(101)", "family": "junctions of semiconductors and insulators", "design": {"substrate": "ZnSiAs2", "film": "CdS F-43m", "fit": 1}, "method": "One abrupt interface between two stoichiometric slabs in vacuum, at 0 K, with the film strained to the substrate. Indices are on the axes of each space group's standard setting. Each crystal was relaxed beforehand in r²SCAN+rVV10 in VASP. The learned potential PET-MAD ranked its faces and endings, and with D3 chose the arrangement, and but for magnetic metals and some other magnets set the film's thinning and inner displacements and each slab's far face, which DFT holds as they are. r²SCAN+rVV10 in our DFT code (PAW, 480 eV, dipole correction) relaxed up to 6 Å on each side of the interface, and the same atoms of each slab alone, for up to three pairs of endings. The values are those of the pair with the highest work of separation less the cost of its two cuts, which is the potential's less what the bare slabs gain in DFT. Band edges are those of the unstrained bulk crystals in HSE06, plus any spin–orbit shift from r²SCAN in VASP, lined up by the atoms' potentials in each slab's middle, and followed to the interface along any field there.", "check_against_measurements": {"summary": "The valence offsets were compared with published measurements on 103 pairs, whatever face was measured, and the conduction offsets on 40, many of them derived from measured gaps. They were 0.91 and 0.93 eV off (root mean square). Half of the valence offsets were within 0.38 eV, but 19 missed by over 1 eV, and the worst by 3.9 eV. Sorted afterwards, those with a face that is said to be made neutral by a partly filled plane, or with a warning of a field, did no better than predicting no change, and those with a gap of over 6 eV were about 1.2 eV off. The work and the dipole are unchecked. About a fifth of the library was added after this comparison: most of its magnets, ordered alloys and semimetals, every crystal of over 24 atoms, and those with Pr, Nd or a noble gas.", "properties": {"valence offset": {"bar": "missed, with a mean error in a change of 0.92 eV, against a bar of 0.35 and 1.76 for predicting no change", "least_change_taken_as_resolved": "0.95 eV"}, "conduction offset": {"bar": "missed, with a mean error in a change of 0.70 eV, against a bar of 0.35 and 1.42 for predicting no change", "least_change_taken_as_resolved": "0.95 eV"}}}, "known_limit": "Our DFT code often warns that a k-mesh, which is shifted off Γ, lacks the crystal's symmetry. For 107 bulk crystals with that warning, the HSE06 gaps were within 0.1 eV of VASP's. Its effect on the slabs is untested.", "warnings": ["Nothing tests how far the two crystals would react in time, or whether this interface could be grown. Other faces, endings or oxygen contents can give very different values."], "caution": "Some of these results are doubtful; see the notes after them.", "substrate": {"formula": "ZnSiAs2", "space_group": "I-42d", "lattice_lengths_A": [5.592, 5.592, 10.902], "face": "(101)", "cells_in_the_ending": 2, "outer_planes_before_relaxing": "Zn, As at 0.6 Å, Zn at 1.2 Å, As₂ at 1.9 Å", "on_the_relaxed_bare_face": "each element's outermost atom lies at a depth of 0.0 Å for As, 0.5 Å for Zn and 2.0 Å for Si", "hse06_gap_eV": 1.69, "r2scan_rvv10_gap_without_spin_orbit_coupling_eV": 1.37, "spin_orbit_coupling_included": true, "bare_ionisation_energy_eV": 5.19, "bare_electron_affinity_eV": 3.5}, "film": {"formula": "CdS", "space_group": "F-43m", "lattice_lengths_A": [5.862, 5.862, 5.862], "face": "(110)", "cells_in_the_ending": 1, "outer_planes_before_relaxing": "CdS, CdS at 2.1 Å", "on_the_relaxed_bare_face": "each element's outermost atom lies at a depth of 0.0 Å for S and 0.7 Å for Cd", "note": "The lattice lengths are the unstrained crystal's, and the bare levels the strained film's.", "hse06_gap_eV": 2.11, "r2scan_rvv10_gap_without_spin_orbit_coupling_eV": 1.5, "spin_orbit_coupling_included": true, "bare_ionisation_energy_eV": 6.64, "bare_electron_affinity_eV": 4.53}, "fit": "3 cells of CdS(110) on 2 of ZnSiAs₂(101), with [001] along [010], in 68.5 Å² and 146 atoms; the film is strained by −1.5% and −4.6% in the plane and +3.7% along its normal", "values": {"valence_offset_eV": -1.25, "conduction_offset_eV": -0.83, "work_of_separation_J_per_m2": 0.88, "shortest_distance_across_A": 2.24, "interface_dipole_eV": 0.2, "alignment": "staggered (type II), with the lower conduction edge in CdS and the higher valence edge in ZnSiAs₂"}, "standard_errors": {}, "definitions": {"valence_offset_eV": "The film's valence edge less the substrate's.", "conduction_offset_eV": "The film's conduction edge less the substrate's.", "work_of_separation_J_per_m2": "The energy to part the interface into two relaxed slabs, with the film still strained.", "shortest_distance_across_A": "The shortest distance between an atom of the substrate and one of the film.", "interface_dipole_eV": "How far joining raises the film's levels against the substrate's, from where a common vacuum level puts them."}, "search": ["the learned potential PET-MAD, with D3's dispersion, relaxed 32 placings, and has a work of separation of 0.90 J/m² for this one", "ZnSiAs₂(101) is made neutral by a partly filled outer plane, and ends, before relaxing and in 2 cells of its face, in Zn, As at 0.6 Å, Zn at 1.2 Å, As₂ at 1.9 Å", "CdS ends, before relaxing and in one cell of its face, in CdS, CdS at 2.1 Å"], "other_endings": [], "bonding": "shortest distance across 2.24 Å (S–Zn, the film's atom first); contacts within 1.17 times their covalent radii and 0.7 Å of both atoms' shortest: S–Zn 2.9 per nm² at 2.24–2.31 Å, S–Si 1.5 per nm² at 2.25 Å, Cd–As 5.8 per nm² at 2.57–3.03 Å", "structure": {"cell_A": [[5.592, 0.0, 0.0], [0.0, 12.252, 0.0], [0.0, 0.0, 61.44]], "symbols": "Zn As Zn As As Si Si As As Si Si As As Zn Zn As As Zn Zn As As Si Si As As Si Si As As Zn Zn As As Zn Zn As As Si Si As As Si Si As As Zn Zn As As Zn Zn As As Si Si As As Si Si As As Zn Zn As As Zn Zn As As Si Si As As Si Si As As Zn As Zn Cd S Cd S Cd S Cd S Cd S Cd S Cd S Cd S Cd S Cd S Cd S Cd S Cd S Cd S Cd S Cd S Cd S Cd S Cd S Cd S Cd S Cd S Cd S Cd S Cd S Cd S Cd S Cd S Cd S Cd S Cd S Cd S Cd S", "substrate_atoms": 80, "positions_from_the_learned_potential_A": [[0.09, 0.06, 7.37], [1.81, 1.49, 6.86], [0.43, 3.08, 8.09], [4.02, 11.01, 8.35], [1.57, 5.23, 8.26], [2.78, 0.74, 8.87], [0.32, 6.82, 9.39], [1.38, 8.84, 9.3], [4.14, 2.59, 9.55], [5.56, 10.58, 10.14], [2.82, 4.46, 10.12], [1.4, 0.14, 10.73], [4.14, 6.33, 10.76], [0.02, 2.03, 11.41], [2.72, 8.25, 11.34], [4.25, 10.02, 12.02], [1.48, 3.9, 12.0], [2.8, 11.87, 12.63], [5.59, 5.75, 12.63], [4.19, 1.5, 13.32], [1.4, 7.63, 13.32], [2.8, 3.32, 13.88], [5.59, 9.45, 13.88], [1.33, 11.3, 14.5], [4.12, 5.17, 14.5], [5.59, 0.9, 15.12], [2.8, 7.02, 15.12], [1.4, 2.71, 15.68], [4.19, 8.84, 15.68], [5.59, 4.6, 16.36], [2.8, 10.72, 16.36], [4.26, 0.32, 16.99], [1.47, 6.45, 16.99], [2.8, 2.17, 17.61], [5.59, 8.3, 17.61], [4.19, 4.05, 18.29], [1.4, 10.18, 18.29], [2.8, 5.87, 18.85], [5.59, 12.0, 18.85], [1.33, 1.6, 19.47], [4.12, 7.72, 19.47], [5.59, 3.45, 20.1], [2.8, 9.57, 20.1], [1.4, 5.27, 20.65], [4.19, 11.39, 20.65], [5.59, 7.15, 21.34], [2.8, 1.02, 21.34], [4.26, 2.87, 21.96], [1.47, 9.0, 21.96], [2.8, 4.72, 22.58], [5.59, 10.85, 22.58], [4.19, 6.61, 23.27], [1.4, 0.48, 23.27], [2.8, 8.42, 23.83], [5.59, 2.3, 23.83], [1.33, 4.15, 24.45], [4.12, 10.27, 24.45], [5.59, 6.0, 25.07], [2.8, 12.13, 25.07], [1.4, 7.82, 25.63], [4.19, 1.69, 25.63], [0.05, 9.74, 26.26], [2.76, 3.53, 26.35], [4.27, 5.37, 26.94], [1.46, 11.63, 26.91], [2.8, 7.21, 27.5], [5.51, 1.14, 27.69], [4.13, 9.16, 28.03], [1.41, 2.97, 28.35], [2.83, 11.03, 28.71], [5.59, 4.81, 28.82], [1.34, 6.68, 29.34], [4.18, 0.48, 29.72], [5.54, 8.54, 29.77], [2.79, 2.34, 30.2], [1.24, 10.43, 30.28], [4.17, 4.23, 30.65], [2.84, 6.2, 31.2], [4.41, 7.98, 31.66], [2.76, 9.56, 31.87], [0.86, 12.07, 53.92], [2.04, 1.85, 54.58], [3.22, 1.85, 52.38], [4.69, 12.06, 52.19], [0.47, 12.05, 50.07], [1.94, 1.84, 50.15], [3.22, 1.83, 47.97], [4.69, 12.04, 47.97], [0.42, 12.04, 45.83], [1.89, 1.83, 45.82], [3.22, 1.83, 43.68], [4.69, 12.04, 43.67], [0.42, 12.04, 41.53], [1.89, 1.83, 41.53], [3.22, 1.83, 39.38], [4.69, 12.04, 39.38], [0.3, 12.15, 37.11], [1.93, 1.83, 37.1], [3.09, 1.82, 34.86], [4.76, 12.23, 34.72], [0.27, 12.04, 32.27], [1.84, 1.93, 32.21], [0.86, 3.9, 53.92], [2.04, 5.94, 54.58], [3.22, 5.94, 52.38], [4.69, 3.89, 52.19], [0.47, 3.88, 50.07], [1.94, 5.93, 50.15], [3.22, 5.92, 47.97], [4.69, 3.88, 47.97], [0.42, 3.87, 45.83], [1.89, 5.92, 45.82], [3.22, 5.92, 43.68], [4.69, 3.88, 43.67], [0.42, 3.87, 41.53], [1.89, 5.92, 41.53], [3.22, 5.92, 39.38], [4.69, 3.88, 39.38], [0.35, 3.79, 37.2], [1.85, 5.81, 37.29], [3.28, 5.8, 35.24], [4.7, 3.76, 34.96], [0.21, 3.92, 32.68], [1.79, 5.83, 33.21], [0.86, 7.98, 53.92], [2.04, 10.02, 54.58], [3.22, 10.02, 52.38], [4.69, 7.98, 52.19], [0.47, 7.97, 50.07], [1.94, 10.01, 50.15], [3.22, 10.0, 47.97], [4.69, 7.96, 47.97], [0.42, 7.96, 45.83], [1.89, 10.0, 45.82], [3.22, 10.0, 43.68], [4.69, 7.96, 43.67], [0.42, 7.96, 41.53], [1.89, 10.0, 41.53], [3.22, 10.0, 39.38], [4.69, 7.96, 39.38], [0.63, 7.98, 37.41], [1.84, 10.15, 37.33], [3.48, 10.17, 35.4], [4.56, 7.93, 35.53], [0.52, 7.97, 33.59], [1.65, 10.21, 33.7]], "relaxed_positions_A": [[0.09, 0.06, 7.37], [1.81, 1.49, 6.86], [0.43, 3.08, 8.09], [4.02, 11.01, 8.35], [1.57, 5.23, 8.26], [2.78, 0.74, 8.87], [0.32, 6.82, 9.39], [1.38, 8.84, 9.3], [4.14, 2.59, 9.55], [5.56, 10.58, 10.14], [2.82, 4.46, 10.12], [1.4, 0.14, 10.73], [4.14, 6.33, 10.76], [0.02, 2.03, 11.41], [2.72, 8.25, 11.34], [4.25, 10.02, 12.02], [1.48, 3.9, 12.0], [2.8, 11.87, 12.63], [5.59, 5.75, 12.63], [4.19, 1.5, 13.32], [1.4, 7.63, 13.32], [2.8, 3.32, 13.88], [5.59, 9.45, 13.88], [1.33, 11.3, 14.5], [4.12, 5.17, 14.5], [5.59, 0.9, 15.12], [2.8, 7.02, 15.12], [1.4, 2.71, 15.68], [4.19, 8.84, 15.68], [5.59, 4.6, 16.36], [2.8, 10.72, 16.36], [4.26, 0.32, 16.99], [1.47, 6.45, 16.99], [2.8, 2.17, 17.61], [5.59, 8.3, 17.61], [4.19, 4.05, 18.29], [1.4, 10.18, 18.29], [2.8, 5.87, 18.85], [5.59, 12.0, 18.85], [1.33, 1.6, 19.47], [4.12, 7.72, 19.47], [5.59, 3.45, 20.1], [2.8, 9.57, 20.1], [1.4, 5.27, 20.65], [4.19, 11.39, 20.65], [5.59, 7.15, 21.34], [2.8, 1.02, 21.34], [4.26, 2.87, 21.96], [1.47, 9.0, 21.96], [2.8, 4.72, 22.58], [5.59, 10.85, 22.58], [4.19, 6.61, 23.27], [1.4, 0.48, 23.27], [2.8, 8.42, 23.83], [5.59, 2.3, 23.83], [1.33, 4.15, 24.45], [4.12, 10.27, 24.45], [5.59, 6.0, 25.07], [2.8, 12.13, 25.07], [1.4, 7.82, 25.63], [4.19, 1.69, 25.63], [0.06, 9.75, 26.26], [2.76, 3.53, 26.35], [4.27, 5.36, 26.94], [1.47, 11.64, 26.92], [2.8, 7.2, 27.5], [5.5, 1.14, 27.7], [4.13, 9.16, 28.03], [1.41, 2.96, 28.37], [2.84, 11.02, 28.72], [5.59, 4.8, 28.82], [1.32, 6.67, 29.35], [4.17, 0.48, 29.74], [5.53, 8.54, 29.78], [2.79, 2.35, 30.22], [1.25, 10.41, 30.28], [4.17, 4.23, 30.66], [2.84, 6.21, 31.2], [4.41, 7.99, 31.69], [2.77, 9.59, 31.9], [0.86, 12.08, 53.93], [2.04, 1.87, 54.59], [3.23, 1.87, 52.39], [4.69, 12.08, 52.2], [0.47, 12.07, 50.08], [1.94, 1.86, 50.16], [3.22, 1.85, 47.98], [4.69, 12.06, 47.98], [0.43, 12.06, 45.83], [1.9, 1.85, 45.83], [3.22, 1.85, 43.68], [4.69, 12.06, 43.68], [0.43, 12.06, 41.53], [1.9, 1.85, 41.53], [3.22, 1.85, 39.38], [4.69, 12.06, 39.38], [0.3, 12.16, 37.09], [1.94, 1.83, 37.11], [3.07, 1.83, 34.82], [4.76, 12.25, 34.73], [0.21, 12.05, 32.19], [1.84, 1.93, 32.21], [0.86, 3.92, 53.93], [2.04, 5.96, 54.59], [3.23, 5.95, 52.39], [4.69, 3.91, 52.2], [0.47, 3.9, 50.08], [1.94, 5.94, 50.16], [3.22, 5.94, 47.98], [4.69, 3.89, 47.98], [0.43, 3.89, 45.83], [1.9, 5.94, 45.83], [3.22, 5.94, 43.68], [4.69, 3.89, 43.68], [0.43, 3.89, 41.53], [1.9, 5.94, 41.53], [3.22, 5.94, 39.38], [4.69, 3.89, 39.38], [0.36, 3.79, 37.19], [1.85, 5.82, 37.3], [3.29, 5.81, 35.23], [4.7, 3.76, 34.98], [0.21, 3.93, 32.68], [1.79, 5.83, 33.23], [0.86, 8.0, 53.93], [2.04, 10.04, 54.59], [3.23, 10.04, 52.39], [4.69, 8.0, 52.2], [0.47, 7.99, 50.08], [1.94, 10.03, 50.16], [3.22, 10.02, 47.98], [4.69, 7.98, 47.98], [0.43, 7.98, 45.83], [1.9, 10.02, 45.83], [3.22, 10.02, 43.68], [4.69, 7.98, 43.68], [0.43, 7.98, 41.53], [1.9, 10.02, 41.53], [3.22, 10.02, 39.38], [4.69, 7.98, 39.38], [0.63, 7.98, 37.39], [1.84, 10.16, 37.34], [3.46, 10.19, 35.38], [4.55, 7.95, 35.54], [0.53, 7.97, 33.59], [1.62, 10.25, 33.7]], "largest_force_eV_per_A": 0.04}, "notes_on_the_results": {"warnings": ["ZnSiAs₂'s bare levels, and so the dipole, are those of its partly filled plane, and may be far from a real surface's. So may the line-up, where the crystals hardly bond."]}, "run_times": ["structure search with the learned potential PET-MAD and D3 (146 atoms): 222 s on 16 vCPUs (AMD EPYC).", "r²SCAN+rVV10 potentials and edges of a bulk crystal in our DFT code, 2 runs (2 to 8 atoms): 8 to 13 s each on 16 vCPUs (AMD EPYC, Intel Xeon).", "HSE06 band edges of a bulk crystal in our DFT code, 2 runs (2 to 8 atoms): 7 to 18 s each on 16 vCPUs (Intel Xeon).", "r²SCAN+rVV10 relaxation of a slab in our DFT code, 3 runs (66 to 146 atoms): 84 to 366 s each on 16 vCPUs (Intel Xeon).", "r²SCAN+rVV10 single point of a slab in our DFT code, 3 runs (66 to 146 atoms): 77 to 404 s each on 16 vCPUs (Intel Xeon)."]}